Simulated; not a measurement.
{"material": "P2/c YTaO₄(11-1) on P2₁/c Ba₂TiO₄(001)", "family": "junctions of semiconductors and insulators", "design": {"substrate": "Ba2TiO4", "film": "YTaO4", "fit": 1}, "method": "One abrupt interface between two stoichiometric slabs in vacuum, at 0 K, with the film strained to the substrate. Indices are on the axes of each space group's standard setting. Each crystal was relaxed beforehand in r²SCAN+rVV10 in VASP. The learned potential PET-MAD ranked its faces and endings, and with D3 chose the arrangement, and but for magnetic metals and some other magnets set the film's thinning and inner displacements and each slab's far face, which DFT holds as they are. r²SCAN+rVV10 in our DFT code (PAW, 480 eV, dipole correction) relaxed up to 6 Å on each side of the interface, and the same atoms of each slab alone, for up to three pairs of endings. The values are those of the pair with the highest work of separation less the cost of its two cuts, which is the potential's less what the bare slabs gain in DFT. Band edges are those of the unstrained bulk crystals in HSE06, plus any spin–orbit shift from r²SCAN in VASP, lined up by the atoms' potentials in each slab's middle, and followed to the interface along any field there.", "check_against_measurements": {"summary": "The valence offsets were compared with published measurements on 103 pairs, whatever face was measured, and the conduction offsets on 40, many of them derived from measured gaps. They were 0.91 and 0.93 eV off (root mean square). Half of the valence offsets were within 0.38 eV, but 19 missed by over 1 eV, and the worst by 3.9 eV. Sorted afterwards, those with a face that is said to be made neutral by a partly filled plane, or with a warning of a field, did no better than predicting no change, and those with a gap of over 6 eV were about 1.2 eV off. The work and the dipole are unchecked. About a fifth of the library was added after this comparison: most of its magnets, ordered alloys and semimetals, every crystal of over 24 atoms, and those with Pr, Nd or a noble gas.", "properties": {"valence offset": {"bar": "missed, with a mean error in a change of 0.92 eV, against a bar of 0.35 and 1.76 for predicting no change", "least_change_taken_as_resolved": "0.95 eV"}, "conduction offset": {"bar": "missed, with a mean error in a change of 0.70 eV, against a bar of 0.35 and 1.42 for predicting no change", "least_change_taken_as_resolved": "0.95 eV"}}}, "warnings": ["Only those faces of Ba₂TiO₄ that have small cells were tried, so it may have one of lower energy.", "Nothing tests how far the two crystals would react in time, or whether this interface could be grown. Other faces, endings or oxygen contents can give very different values."], "substrate": {"formula": "Ba2TiO4", "space_group": "P2_1/c", "lattice_lengths_A": [6.095, 7.654, 11.82], "face": "(001)", "cells_in_the_ending": 1, "outer_planes_before_relaxing": "BaO, O at 0.6 Å, BaTiO₂ at 1.3 Å, BaTiO₂ at 2.9 Å", "on_the_relaxed_bare_face": "each element's outermost atom lies at a depth of 0.0 Å for Ba, 0.4 Å for O and 1.1 Å for Ti", "hse06_gap_eV": 5.76, "r2scan_rvv10_gap_without_spin_orbit_coupling_eV": 4.77, "spin_orbit_coupling_included": true, "bare_ionisation_energy_eV": 5.33, "bare_electron_affinity_eV": -0.44}, "film": {"formula": "YTaO4", "space_group": "P2/c", "lattice_lengths_A": [5.108, 5.432, 5.293], "face": "(11-1)", "cells_in_the_ending": 1, "outer_planes_before_relaxing": "O₃, Y₂TaO at 1.0 Å, TaO at 1.3 Å, O₃ at 2.0 Å", "on_the_relaxed_bare_face": "each element's outermost atom lies at a depth of 0.0 Å for O, 1.1 Å for Y and 1.2 Å for Ta", "note": "The lattice lengths are the unstrained crystal's, and the bare levels the strained film's.", "hse06_gap_eV": 5.63, "r2scan_rvv10_gap_without_spin_orbit_coupling_eV": 4.56, "spin_orbit_coupling_included": true, "bare_ionisation_energy_eV": 8.29, "bare_electron_affinity_eV": 2.66}, "fit": "2 cells of YTaO₄(11-1) on 2 of Ba₂TiO₄(001), with [011] along [010], in 93.3 Å² and 256 atoms; the film is strained by +4.8% and −3.6% in the plane and −0.5% along its normal", "values": {"valence_offset_eV": -1.36, "conduction_offset_eV": -1.49, "work_of_separation_J_per_m2": 0.85, "shortest_distance_across_A": 2.16, "interface_dipole_eV": 1.61, "alignment": "staggered (type II), with the lower conduction edge in YTaO₄ and the higher valence edge in Ba₂TiO₄"}, "standard_errors": {}, "definitions": {"valence_offset_eV": "The film's valence edge less the substrate's.", "conduction_offset_eV": "The film's conduction edge less the substrate's.", "work_of_separation_J_per_m2": "The energy to part the interface into two relaxed slabs, with the film still strained.", "shortest_distance_across_A": "The shortest distance between an atom of the substrate and one of the film.", "interface_dipole_eV": "How far joining raises the film's levels against the substrate's, from where a common vacuum level puts them."}, "search": ["the learned potential PET-MAD, with D3's dispersion, relaxed 32 placings, and has a work of separation of 0.93 J/m² for this one", "Ba₂TiO₄ ends, before relaxing and in one cell of its face, in BaO, O at 0.6 Å, BaTiO₂ at 1.3 Å, BaTiO₂ at 2.9 Å", "YTaO₄ ends, before relaxing and in one cell of its face, in O₃, Y₂TaO at 1.0 Å, TaO at 1.3 Å, O₃ at 2.0 Å"], "other_endings": [], "bonding": "shortest distance across 2.16 Å (Y–O, the film's atom first); contacts within 1.17 times their covalent radii and 0.7 Å of both atoms' shortest: Y–O 2.1 per nm² at 2.16 Å, O–Ba 6.4 per nm² at 2.72–2.97 Å, Ta–Ba 1.1 per nm² at 3.51 Å", "structure": {"cell_A": [[0.0, 7.654, 0.0], [-12.191, 0.0, 0.0], [0.0, 0.0, 53.76]], "symbols": "Ba O O Ti Ba O O O O Ba Ti O O Ba Ba O O Ti Ba O O O O Ba Ti O O Ba Ba O O Ti Ba O O O O Ba Ti O O Ba Ba O O Ti Ba O O O O Ba Ti O O Ba Ba O O Ti Ba O O O O Ba Ti O O Ba Ba O O Ti Ba O O O O Ba Ti O O Ba Ba O O Ti Ba O O O O Ba Ti O O Ba Ba O O Ti Ba O O O O Ba Ti O O Ba O O O O Ta Y Y Ta O O O O O O O O Ta Y Y Ta O O O O O O O O Ta Y Y Ta O O O O O O O O Ta Y Y Ta O O O O O O O O Ta Y Y Ta O O O O O O O O Ta Y Y Ta O O O O O O O O Ta Y Y Ta O O O O O O O O Ta Y Y Ta O O O O O O O O Ta Y Y Ta O O O O O O O O Ta Y Y Ta O O O O O O O O Ta Y Y Ta O O O O O O O O Ta Y Y Ta O O O O", "substrate_atoms": 112, "positions_from_the_learned_potential_A": [[-12.12, 3.53, 7.14], [-1.58, 1.7, 7.54], [-4.59, 1.34, 7.66], [-3.14, 2.2, 8.28], [-3.24, 6.55, 8.35], [-0.65, 5.92, 8.22], [-3.5, 4.0, 8.15], [-12.19, 3.62, 9.82], [-2.96, 1.5, 9.97], [-0.22, 1.07, 9.81], [-0.32, 5.39, 9.9], [-4.91, 6.27, 10.47], [-1.76, 5.86, 10.93], [-3.6, 3.82, 11.2], [-3.36, 0.0, 12.27], [-5.16, 2.03, 12.39], [-2.0, 2.49, 12.9], [-0.47, 1.69, 13.49], [-0.64, 5.03, 13.56], [-4.05, 5.21, 13.58], [-0.75, 7.57, 13.64], [-3.47, 0.08, 15.06], [-0.17, 2.44, 15.12], [-3.58, 2.62, 15.14], [-3.75, 5.97, 15.22], [-2.21, 5.17, 15.8], [-5.16, 5.62, 16.31], [-0.86, 7.65, 16.43], [-0.63, 3.82, 17.51], [-2.42, 1.79, 17.63], [-5.37, 1.34, 18.14], [-3.83, 2.14, 18.72], [-4.0, 6.45, 18.8], [-1.32, 6.27, 18.82], [-4.11, 3.91, 18.88], [-0.73, 3.74, 20.3], [-3.53, 1.38, 20.36], [-0.84, 1.21, 20.38], [-1.01, 5.51, 20.46], [-5.57, 6.31, 21.04], [-2.42, 5.86, 21.55], [-4.22, 3.83, 21.67], [-4.01, 0.01, 22.85], [-5.84, 2.01, 22.71], [-2.63, 2.6, 23.43], [-1.09, 1.72, 23.89], [-1.15, 5.01, 23.96], [-4.71, 5.32, 24.32], [-1.42, 7.61, 23.97], [-4.24, 0.23, 25.74], [-0.61, 2.34, 25.51], [-4.15, 2.83, 25.78], [-4.16, 6.09, 25.91], [-2.49, 5.46, 26.06], [-5.24, 5.52, 27.29], [-0.97, 7.51, 26.61], [-6.02, 3.53, 7.14], [-7.68, 1.7, 7.54], [-10.68, 1.34, 7.66], [-9.23, 2.2, 8.28], [-9.34, 6.55, 8.35], [-6.74, 5.92, 8.22], [-9.59, 4.0, 8.15], [-6.09, 3.62, 9.82], [-9.06, 1.5, 9.97], [-6.31, 1.07, 9.81], [-6.41, 5.39, 9.9], [-11.01, 6.27, 10.47], [-7.85, 5.86, 10.93], [-9.69, 3.82, 11.2], [-9.46, 0.0, 12.27], [-11.25, 2.03, 12.39], [-8.1, 2.49, 12.9], [-6.57, 1.69, 13.49], [-6.73, 5.03, 13.56], [-10.15, 5.21, 13.58], [-6.85, 7.57, 13.64], [-9.56, 0.08, 15.06], [-6.26, 2.44, 15.12], [-9.67, 2.62, 15.14], [-9.84, 5.97, 15.22], [-8.31, 5.17, 15.8], [-11.25, 5.62, 16.31], [-6.95, 7.65, 16.43], [-6.72, 3.82, 17.51], [-8.52, 1.79, 17.63], [-11.46, 1.34, 18.14], [-9.93, 2.14, 18.72], [-10.1, 6.45, 18.8], [-7.41, 6.27, 18.82], [-10.21, 3.91, 18.88], [-6.83, 3.74, 20.3], [-9.62, 1.38, 20.36], [-6.94, 1.21, 20.38], [-7.11, 5.51, 20.46], [-11.67, 6.31, 21.04], [-8.52, 5.86, 21.55], [-10.31, 3.83, 21.67], [-10.11, 0.01, 22.85], [-11.93, 2.05, 22.71], [-8.76, 2.54, 23.43], [-7.2, 1.7, 23.89], [-7.29, 5.02, 23.96], [-10.7, 5.28, 24.33], [-7.52, 7.6, 24.05], [-10.46, 0.23, 25.64], [-6.74, 2.35, 25.49], [-10.21, 2.82, 25.76], [-10.19, 6.11, 25.92], [-8.51, 5.53, 26.09], [-11.32, 5.41, 27.18], [-7.11, 7.63, 26.76], [-8.49, 7.24, 46.62], [-10.96, 1.4, 46.07], [-11.09, 4.28, 46.26], [-2.31, 6.89, 45.84], [-9.85, 7.11, 45.38], [-0.92, 4.97, 45.44], [-0.91, 0.97, 45.3], [-4.14, 6.8, 45.33], [-11.77, 6.76, 45.41], [-9.1, 5.59, 44.54], [-9.11, 0.84, 44.36], [-0.17, 2.97, 44.34], [-3.98, 7.07, 43.35], [-0.8, 5.32, 43.13], [-0.9, 0.5, 43.12], [-10.5, 6.99, 42.57], [-5.96, 7.09, 42.41], [-9.11, 5.07, 42.3], [-9.16, 1.16, 42.18], [-0.1, 6.78, 42.11], [-7.76, 6.88, 41.98], [-11.25, 1.88, 41.41], [-11.32, 4.76, 41.39], [-2.13, 6.83, 41.19], [-12.12, 7.12, 40.17], [-9.03, 5.37, 39.98], [-9.09, 0.59, 39.96], [-6.51, 7.08, 39.37], [-1.95, 7.17, 39.25], [-11.2, 1.33, 39.15], [-11.25, 5.04, 39.08], [-8.31, 6.85, 38.97], [-3.75, 6.94, 38.86], [-1.16, 5.78, 38.27], [-1.23, 1.0, 38.25], [-10.33, 6.9, 38.06], [-8.12, 7.2, 37.04], [-11.13, 1.61, 36.84], [-11.19, 4.49, 36.82], [-2.51, 7.16, 36.23], [-10.14, 7.24, 36.12], [-1.1, 5.23, 36.01], [-1.16, 1.29, 35.94], [-4.31, 6.93, 35.84], [-11.94, 7.02, 35.72], [-9.36, 5.85, 35.13], [-9.42, 1.08, 35.11], [-6.33, 6.98, 34.92], [-4.13, 7.27, 33.9], [-1.04, 5.5, 33.73], [-1.06, 0.74, 33.65], [-10.65, 7.25, 33.1], [-6.11, 7.21, 32.95], [-9.32, 5.31, 32.86], [-9.33, 1.44, 32.84], [-0.25, 6.97, 32.69], [-7.9, 7.1, 32.3], [-11.43, 2.17, 31.98], [-11.58, 4.99, 32.01], [-2.26, 6.95, 31.8], [-12.19, 7.36, 30.76], [-9.59, 5.73, 30.67], [-9.25, 1.05, 30.61], [-6.59, 7.32, 29.62], [-2.09, 7.36, 29.9], [-11.37, 1.67, 29.88], [-11.41, 5.25, 29.36], [-8.49, 7.07, 29.93], [-3.89, 7.25, 29.33], [-1.34, 6.04, 28.91], [-1.29, 1.18, 28.95], [-9.41, 7.27, 28.38], [-2.4, 3.42, 46.62], [-4.86, 5.23, 46.07], [-5.0, 0.45, 46.26], [-8.4, 3.06, 45.84], [-3.75, 3.28, 45.38], [-7.01, 1.14, 45.44], [-7.0, 4.79, 45.3], [-10.23, 2.98, 45.33], [-5.68, 2.93, 45.41], [-3.0, 1.76, 44.54], [-3.01, 4.66, 44.36], [-6.26, 6.79, 44.34], [-10.08, 3.24, 43.35], [-6.89, 1.49, 43.13], [-6.99, 4.32, 43.12], [-4.41, 3.16, 42.57], [-12.06, 3.26, 42.41], [-3.02, 1.25, 42.3], [-3.06, 4.99, 42.18], [-6.19, 2.95, 42.11], [-1.67, 3.06, 41.98], [-5.16, 5.7, 41.41], [-5.22, 0.93, 41.39], [-8.23, 3.0, 41.19], [-6.02, 3.29, 40.17], [-2.94, 1.54, 39.98], [-2.99, 4.41, 39.96], [-0.41, 3.25, 39.37], [-8.04, 3.34, 39.25], [-5.1, 5.15, 39.15], [-5.16, 1.22, 39.08], [-2.21, 3.03, 38.97], [-9.84, 3.11, 38.86], [-7.26, 1.95, 38.27], [-7.32, 4.83, 38.25], [-4.23, 3.07, 38.06], [-2.03, 3.37, 37.04], [-5.04, 5.44, 36.84], [-5.09, 0.66, 36.82], [-8.61, 3.33, 36.23], [-4.05, 3.41, 36.12], [-7.2, 1.4, 36.01], [-7.26, 5.12, 35.94], [-10.41, 3.1, 35.84], [-5.85, 3.19, 35.72], [-3.26, 2.03, 35.13], [-3.33, 4.91, 35.11], [-0.24, 3.15, 34.92], [-10.22, 3.45, 33.9], [-7.15, 1.74, 33.65], [-7.16, 4.66, 33.63], [-4.58, 3.34, 33.11], [-0.07, 3.53, 33.0], [-3.18, 1.44, 32.96], [-3.25, 5.16, 32.79], [-6.39, 3.23, 32.68], [-1.85, 3.29, 32.47], [-5.32, 5.87, 31.95], [-5.38, 1.02, 31.98], [-8.38, 3.32, 31.73], [-6.06, 3.36, 30.74], [-3.06, 1.68, 30.75], [-3.26, 4.6, 30.49], [-0.53, 3.5, 29.69], [-8.17, 3.35, 29.76], [-5.28, 5.4, 29.48], [-5.25, 1.43, 29.76], [-2.42, 3.13, 29.74], [-9.97, 3.3, 29.1], [-7.21, 2.15, 28.73], [-7.56, 5.03, 29.26], [-3.72, 2.86, 28.44]], "relaxed_positions_A": [[-12.12, 3.53, 7.14], [-1.58, 1.7, 7.54], [-4.59, 1.34, 7.66], [-3.14, 2.2, 8.28], [-3.24, 6.55, 8.35], [-0.65, 5.92, 8.22], [-3.5, 4.0, 8.15], [-12.19, 3.62, 9.82], [-2.96, 1.5, 9.97], [-0.22, 1.07, 9.81], [-0.32, 5.39, 9.9], [-4.91, 6.27, 10.47], [-1.76, 5.86, 10.93], [-3.6, 3.82, 11.2], [-3.36, 0.0, 12.27], [-5.16, 2.03, 12.39], [-2.0, 2.49, 12.9], [-0.47, 1.69, 13.49], [-0.64, 5.03, 13.56], [-4.05, 5.21, 13.58], [-0.75, 7.57, 13.64], [-3.47, 0.08, 15.06], [-0.17, 2.44, 15.12], [-3.58, 2.62, 15.14], [-3.75, 5.97, 15.22], [-2.21, 5.17, 15.8], [-5.16, 5.62, 16.31], [-0.86, 7.65, 16.43], [-0.63, 3.82, 17.51], [-2.42, 1.79, 17.63], [-5.37, 1.34, 18.14], [-3.83, 2.14, 18.72], [-4.0, 6.45, 18.8], [-1.32, 6.27, 18.82], [-4.11, 3.91, 18.88], [-0.73, 3.74, 20.3], [-3.53, 1.38, 20.36], [-0.84, 1.21, 20.38], [-1.01, 5.51, 20.46], [-5.57, 6.31, 21.04], [-2.42, 5.86, 21.55], [-4.22, 3.83, 21.67], [-4.02, 0.01, 22.82], [-5.82, 2.03, 22.76], [-2.63, 2.58, 23.44], [-1.09, 1.71, 23.9], [-1.18, 5.0, 23.91], [-4.72, 5.32, 24.31], [-1.4, 7.59, 23.96], [-4.18, 0.2, 25.74], [-0.64, 2.29, 25.55], [-4.16, 2.81, 25.73], [-4.17, 6.06, 25.9], [-2.51, 5.42, 26.05], [-5.26, 5.53, 27.29], [-0.98, 7.47, 26.59], [-6.02, 3.53, 7.14], [-7.68, 1.7, 7.54], [-10.68, 1.34, 7.66], [-9.23, 2.2, 8.28], [-9.34, 6.55, 8.35], [-6.74, 5.92, 8.22], [-9.59, 4.0, 8.15], [-6.09, 3.62, 9.82], [-9.06, 1.5, 9.97], [-6.31, 1.07, 9.81], [-6.41, 5.39, 9.9], [-11.01, 6.27, 10.47], [-7.85, 5.86, 10.93], [-9.69, 3.82, 11.2], [-9.46, 0.0, 12.27], [-11.25, 2.03, 12.39], [-8.1, 2.49, 12.9], [-6.57, 1.69, 13.49], [-6.73, 5.03, 13.56], [-10.15, 5.21, 13.58], [-6.85, 7.57, 13.64], [-9.56, 0.08, 15.06], [-6.26, 2.44, 15.12], [-9.67, 2.62, 15.14], [-9.84, 5.97, 15.22], [-8.31, 5.17, 15.8], [-11.25, 5.62, 16.31], [-6.95, 7.65, 16.43], [-6.72, 3.82, 17.51], [-8.52, 1.79, 17.63], [-11.46, 1.34, 18.14], [-9.93, 2.14, 18.72], [-10.1, 6.45, 18.8], [-7.41, 6.27, 18.82], [-10.21, 3.91, 18.88], [-6.83, 3.74, 20.3], [-9.62, 1.38, 20.36], [-6.94, 1.21, 20.38], [-7.11, 5.51, 20.46], [-11.67, 6.31, 21.04], [-8.52, 5.86, 21.55], [-10.31, 3.83, 21.67], [-10.11, 0.02, 22.81], [-11.91, 2.07, 22.77], [-8.76, 2.53, 23.45], [-7.2, 1.69, 23.91], [-7.31, 5.01, 23.92], [-10.71, 5.25, 24.28], [-7.5, 7.58, 24.05], [-10.41, 0.19, 25.63], [-6.77, 2.3, 25.54], [-10.24, 2.8, 25.72], [-10.21, 6.06, 25.86], [-8.54, 5.48, 26.08], [-11.35, 5.38, 27.15], [-7.16, 7.59, 26.75], [-8.46, 7.23, 46.63], [-10.93, 1.39, 46.07], [-11.06, 4.26, 46.26], [-2.28, 6.87, 45.84], [-9.82, 7.1, 45.39], [-0.89, 4.96, 45.45], [-0.88, 0.96, 45.31], [-4.11, 6.79, 45.33], [-11.74, 6.75, 45.41], [-9.07, 5.58, 44.55], [-9.08, 0.82, 44.36], [-0.14, 2.96, 44.34], [-3.95, 7.06, 43.36], [-0.77, 5.31, 43.13], [-0.87, 0.48, 43.13], [-10.47, 6.98, 42.58], [-5.93, 7.08, 42.41], [-9.08, 5.06, 42.31], [-9.13, 1.15, 42.19], [-0.07, 6.77, 42.12], [-7.73, 6.87, 41.98], [-11.23, 1.86, 41.41], [-11.29, 4.74, 41.4], [-2.1, 6.81, 41.2], [-12.09, 7.11, 40.18], [-9.0, 5.35, 39.98], [-9.06, 0.58, 39.96], [-6.48, 7.07, 39.37], [-1.92, 7.15, 39.26], [-11.17, 1.31, 39.15], [-11.22, 5.03, 39.08], [-8.28, 6.84, 38.98], [-3.72, 6.93, 38.87], [-1.13, 5.77, 38.27], [-1.2, 0.99, 38.26], [-10.3, 6.89, 38.06], [-8.09, 7.18, 37.04], [-11.1, 1.6, 36.84], [-11.16, 4.48, 36.83], [-2.48, 7.14, 36.23], [-10.11, 7.23, 36.12], [-1.08, 5.22, 36.01], [-1.13, 1.28, 35.95], [-4.28, 6.92, 35.84], [-11.91, 7.0, 35.73], [-9.33, 5.84, 35.13], [-9.39, 1.07, 35.12], [-6.3, 6.97, 34.92], [-4.1, 7.26, 33.9], [-1.02, 5.5, 33.75], [-1.03, 0.74, 33.66], [-10.62, 7.25, 33.11], [-6.08, 7.19, 32.94], [-9.29, 5.29, 32.86], [-9.31, 1.45, 32.84], [-0.23, 6.96, 32.69], [-7.87, 7.09, 32.29], [-11.4, 2.16, 31.97], [-11.56, 4.99, 32.03], [-2.24, 6.96, 31.82], [-12.17, 7.37, 30.78], [-9.57, 5.7, 30.69], [-9.19, 1.07, 30.63], [-6.59, 7.32, 29.61], [-2.06, 7.35, 29.9], [-11.32, 1.65, 29.84], [-11.36, 5.25, 29.3], [-8.48, 7.05, 29.97], [-3.86, 7.24, 29.35], [-1.32, 6.0, 28.93], [-1.27, 1.16, 28.94], [-9.51, 7.26, 28.48], [-2.37, 3.4, 46.63], [-4.83, 5.22, 46.07], [-4.97, 0.44, 46.26], [-8.37, 3.05, 45.84], [-3.72, 3.27, 45.39], [-6.98, 1.13, 45.45], [-6.97, 4.78, 45.31], [-10.2, 2.96, 45.33], [-5.65, 2.92, 45.41], [-2.98, 1.75, 44.55], [-2.98, 4.65, 44.36], [-6.24, 6.78, 44.34], [-10.05, 3.23, 43.36], [-6.86, 1.48, 43.13], [-6.96, 4.31, 43.13], [-4.38, 3.15, 42.58], [-12.03, 3.25, 42.41], [-2.99, 1.24, 42.31], [-3.03, 4.98, 42.19], [-6.17, 2.94, 42.12], [-1.64, 3.04, 41.98], [-5.13, 5.69, 41.41], [-5.19, 0.92, 41.4], [-8.2, 2.99, 41.2], [-5.99, 3.28, 40.18], [-2.91, 1.53, 39.98], [-2.97, 4.4, 39.96], [-0.38, 3.24, 39.37], [-8.01, 3.33, 39.26], [-5.07, 5.14, 39.15], [-5.13, 1.2, 39.08], [-2.19, 3.02, 38.98], [-9.82, 3.1, 38.87], [-7.23, 1.94, 38.27], [-7.29, 4.82, 38.26], [-4.2, 3.06, 38.06], [-2.0, 3.36, 37.04], [-5.01, 5.43, 36.84], [-5.06, 0.65, 36.83], [-8.58, 3.32, 36.23], [-4.02, 3.4, 36.12], [-7.17, 1.39, 36.01], [-7.23, 5.11, 35.95], [-10.38, 3.09, 35.84], [-5.82, 3.18, 35.73], [-3.23, 2.02, 35.13], [-3.3, 4.9, 35.12], [-0.21, 3.14, 34.92], [-10.19, 3.43, 33.9], [-7.12, 1.74, 33.65], [-7.14, 4.66, 33.65], [-4.56, 3.33, 33.12], [-0.04, 3.51, 32.99], [-3.15, 1.42, 32.94], [-3.21, 5.14, 32.78], [-6.37, 3.23, 32.68], [-1.82, 3.28, 32.49], [-5.31, 5.83, 31.96], [-5.34, 0.99, 31.98], [-8.36, 3.33, 31.75], [-6.05, 3.34, 30.75], [-3.03, 1.7, 30.74], [-3.25, 4.57, 30.5], [-0.49, 3.48, 29.67], [-8.14, 3.34, 29.77], [-5.26, 5.39, 29.45], [-5.21, 1.42, 29.74], [-2.39, 3.13, 29.7], [-9.93, 3.3, 29.09], [-7.18, 2.15, 28.74], [-7.55, 5.03, 29.27], [-3.71, 2.84, 28.42]], "largest_force_eV_per_A": 0.009}, "run_times": ["structure search with the learned potential PET-MAD and D3 (256 atoms): 614 s on 16 vCPUs (Intel Xeon).", "r²SCAN+rVV10 potentials and edges of a bulk crystal in our DFT code, 2 runs (12 to 28 atoms): 4 to 15 s each on 16 vCPUs (AMD EPYC).", "HSE06 band edges of a bulk crystal in our DFT code (28 atoms): 9 s on 60 vCPUs (AMD EPYC).", "HSE06 band edges of a bulk crystal in our DFT code (12 atoms): 12 s on 16 vCPUs (AMD EPYC).", "r²SCAN+rVV10 relaxation of a slab in our DFT code, 3 runs (112 to 256 atoms): 117 to 1,146 s each on 16 vCPUs (Intel Xeon).", "r²SCAN+rVV10 single point of a slab in our DFT code, 3 runs (112 to 256 atoms): 109 to 405 s each on 16 vCPUs (AMD EPYC, Intel Xeon)."]}